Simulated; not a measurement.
{"material": "amorphous Sb₂₃Ge₆Se₄₈.₃Te₂₂.₇", "family": "chalcogenide glasses", "design": {"Ge": 6, "As": 0, "Sb": 23, "Si": 0, "Ga": 0, "chalcogens": {"Se": 68, "Te": 32}}, "nominal_atomic_percent": {"Sb": 23, "Ge": 6, "Se": 48.28, "Te": 22.72}, "method": "One small cell of this glass. Two learned potentials were used, both NEPs fitted to r²SCAN-D3. The second is the first, fitted further with 1,739 structures of Sb with S, Se or Te. The second quenched this cell from the melt, at the density of its own larger glasses. The first's quench, which is also among the runs, only gave the glass's own record its density. r²SCAN-D3 in the DFT code relaxed the atoms without spin, with the volume held, and HSE06 was run on the result. A gap lies between a cell's highest filled and lowest empty levels at Γ. The gap without tail states leaves about four orbitals per hundred atoms out of each band. The formation energy is from the elements' crystals, with no correction. The quench is many orders of magnitude faster than any real melt's, and the glass has no hydrogen or pores, so a deposited film may be denser or lighter. This composition may crystallise or unmix when it is really melted. The potentials' structures are approximate, which can leave the gaps a little too narrow, and the second's haven't been compared with measurements.", "check_against_measurements": "None of these values has been checked against measurements.", "atoms_in_the_cell": {"Ge": 5, "Sb": 18, "Se": 38, "Te": 18}, "shows_crystalline_order": false, "formation_energy_ev_per_atom": -0.11, "r2scan_gap_ev": null, "r2scan_gap_without_tail_states_ev": 1.311, "hse06_gap_ev": null, "hse06_gap_without_tail_states_ev": 1.7, "relaxation": {"converged": true, "largest_force_left_ev_per_angstrom": 0.053}, "structure_from_the_learned_potential": {"cubic_cell_side_angstrom": 13.66, "positions_angstrom": {"Ge": [[11.416, 4.087, 1.706], [6.789, 11.25, 3.714], [3.428, 4.561, 4.178], [12.056, 5.627, 12.141], [12.96, 7.709, 0.586]], "Sb": [[6.221, 8.881, 11.722], [11.379, 6.437, 4.491], [4.831, 5.635, 13.376], [5.351, 0.972, 0.826], [9.053, 11.677, 10.565], [0.388, 6.712, 7.133], [10.272, 0.077, 2.226], [6.854, 2.205, 9.365], [8.156, 10.848, 0.577], [6.872, 3.853, 2.943], [8.887, 12.343, 6.931], [4.146, 7.585, 3.086], [3.555, 1.267, 11.38], [8.034, 7.804, 4.864], [8.543, 4.261, 6.978], [12.967, 10.195, 2.947], [10.262, 7.939, 8.034], [0.441, 0.294, 1.228]], "Se": [[9.043, 10.834, 3.036], [1.112, 8.975, 1.497], [12.163, 12.107, 1.087], [12.1, 3.943, 3.92], [0.081, 7.504, 4.672], [10.692, 11.282, 8.602], [4.644, 2.588, 3.657], [2.64, 5.62, 2.219], [13.246, 8.874, 8.456], [6.485, 6.343, 11.472], [8.716, 9.129, 10.928], [6.877, 3.069, 0.466], [6.169, 3.227, 7.074], [3.247, 7.716, 12.734], [8.316, 1.802, 3.907], [7.762, 6.855, 7.326], [13.34, 5.217, 0.55], [8.522, 13.376, 0.295], [4.849, 3.39, 10.586], [10.188, 9.129, 5.701], [11.491, 5.682, 7.086], [3.128, 2.237, 0.152], [7.075, 12.174, 8.989], [11.183, 8.529, 1.919], [11.193, 2.008, 0.625], [4.838, 6.188, 5.203], [9.578, 1.099, 7.741], [1.499, 3.917, 5.483], [5.717, 0.012, 12.07], [2.274, 12.284, 0.36], [13.646, 0.938, 11.659], [6.208, 9.616, 5.35], [9.501, 5.461, 1.415], [11.182, 12.657, 5.17], [13.085, 4.455, 10.33], [12.453, 7.97, 11.94], [6.183, 6.95, 1.58], [8.681, 4.104, 9.57]], "Te": [[13.121, 12.298, 10.728], [5.483, 10.995, 1.481], [6.67, 13.642, 4.864], [2.25, 6.376, 10.81], [5.124, 9.282, 8.985], [9.565, 5.046, 12.508], [0.188, 10.86, 6.911], [1.582, 0.8, 7.865], [3.201, 12.129, 4.188], [0.821, 13.477, 4.067], [3.691, 6.876, 8.522], [11.744, 1.103, 6.395], [2.609, 10.007, 5.859], [11.86, 2.243, 10.372], [4.057, 13.286, 8.302], [0.924, 10.739, 12.473], [2.583, 3.383, 7.724], [3.201, 11.11, 9.807]]}}, "structure_relaxed_by_dft": {"cubic_cell_side_angstrom": 13.66, "positions_angstrom": {"Ge": [[11.511, 4.126, 1.864], [6.927, 11.171, 3.887], [3.451, 4.456, 4.256], [11.754, 5.776, 12.187], [12.907, 7.814, 0.725]], "Sb": [[5.901, 8.764, 11.519], [11.702, 6.272, 4.689], [4.451, 5.631, 13.271], [5.523, 0.938, 0.883], [8.9, 11.327, 10.634], [0.467, 6.449, 7.39], [10.029, 0.678, 2.452], [6.783, 1.969, 9.459], [8.401, 11.121, 0.69], [6.9, 4.069, 2.782], [8.873, 11.995, 6.825], [3.976, 7.598, 3.047], [3.474, 0.977, 11.468], [8.297, 7.585, 5.138], [8.632, 4.151, 7.087], [12.992, 10.539, 2.842], [10.756, 8.205, 8.398], [0.447, 0.206, 0.705]], "Se": [[9.211, 10.966, 3.161], [1.091, 9.073, 1.436], [12.07, 12.081, 0.974], [12.567, 3.842, 3.89], [0.294, 7.492, 4.971], [10.877, 10.798, 9.036], [4.839, 2.623, 3.719], [2.496, 5.547, 2.364], [13.303, 8.599, 8.611], [6.114, 6.221, 11.338], [8.427, 8.788, 10.952], [6.675, 3.3, 0.328], [6.409, 2.778, 7.046], [2.79, 7.608, 12.475], [8.739, 2.541, 3.802], [7.7, 6.603, 7.452], [13.231, 5.321, 0.457], [8.491, 0.039, 0.38], [4.687, 3.185, 10.55], [10.42, 8.947, 5.871], [11.621, 5.428, 7.133], [3.109, 1.921, 0.251], [7.052, 11.89, 8.953], [11.241, 8.616, 2.169], [11.254, 2.201, 0.606], [4.838, 6.2, 5.106], [9.425, 0.342, 8.389], [1.713, 3.817, 5.734], [5.74, 13.552, 12.166], [2.185, 12.108, 13.485], [13.603, 1.253, 11.223], [6.434, 9.384, 5.418], [9.681, 5.678, 1.551], [11.006, 13.055, 5.268], [12.525, 4.611, 10.258], [12.294, 8.095, 12.096], [5.849, 7.143, 1.267], [8.667, 3.922, 9.691]], "Te": [[0.344, 12.738, 9.97], [5.674, 11.088, 1.615], [6.701, 13.304, 5.246], [2.104, 5.951, 10.678], [4.807, 9.181, 8.872], [9.309, 5.128, 12.758], [0.554, 11.554, 6.452], [1.459, 0.458, 7.388], [3.433, 13.085, 3.962], [0.865, 0.232, 3.506], [3.643, 6.377, 8.373], [11.474, 1.206, 6.997], [2.872, 10.693, 5.373], [11.318, 2.382, 10.384], [4.041, 13.334, 8.155], [0.587, 10.738, 12.062], [3.018, 3.44, 7.981], [3.059, 11.2, 9.794]]}}, "notes_on_the_results": {"why_null": "Values of r2scan_gap_ev and hse06_gap_ev that aren't known to be sound are left out."}, "run_times": ["the first learned potential's quench at 0.5 K/ps in LAMMPS, 4 melts to a run, 4 runs (400 to 401 atoms): 5,556 to 7,801 s each on 4 vCPUs (AMD EPYC, Intel Xeon).", "the second learned potential's quench at 0.5 K/ps in LAMMPS, 16 melts to a run: 8,188 s on 16 vCPUs (AMD EPYC).", "the second learned potential's quench of small cells in LAMMPS, 6 cells to a run: 98 s on 8 vCPUs (AMD EPYC).", "r²SCAN-D3 relaxation of the atoms in the DFT code, 6 cells to a run: 742 s on 16 vCPUs (Intel Xeon).", "HSE06 single point, 6 cells to a run: 480 s on 16 vCPUs (Intel Xeon).", "r²SCAN-D3 single point, 6 cells to a run: 118 s on 16 vCPUs (Intel Xeon)."]}